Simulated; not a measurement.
{"formula": "Cu2MnCr3S8", "space_group": "Pmna", "property": "Bader charges", "method": {"name": "r²SCAN, with Bader's analysis of the density", "program": "our DFT code", "known_error": "In our tests on over 100 crystals, our DFT code's and VASP's mean charges of an element differed by 0.01 e in the median, and by about 0.3 e at most, in perchlorates, where our DFT code's match a calculation with all the electrons."}, "notes": ["A Bader charge is not an oxidation state: in a salt it's usually smaller, and in an alloy it also counts how the atoms share the space.", "Our own script averages the atoms' charges, and gives any maximum of the density on a bond between two like atoms of a non-metal or metalloid to those atoms.", "Electrons between the atoms, as in an electride, count as an atom's unless the density has a maximum there.", "The remaining notes are on the crystal's structure and ground state.", "Without a U, r²SCAN can turn an insulating sulfide or selenide with moments into a metal, as r²SCAN did GaV₄S₈ in our tests, though most such metals had no gap in HSE06 either.", "r²SCAN can give a metal moments that are too large, or that the real one lacks, and can choose the wrong order."], "values": {"mean_charges_e": {"Cu": 0.64, "Mn": 1.34, "Cr": 1.4, "S": -0.85}, "mean_basin_volumes_Å3": {"Cu": 13.4, "Mn": 9.3, "Cr": 9.5, "S": 21.7}}, "structure": {"cell": {"a": 6.95, "b": 6.964, "c": 9.841}, "sites": [["Cu", "4h", 0, 0.2489, 0.3733], ["Mn", "2a", 0, 0, 0], ["Cr", "2d", 0, 0.5, 0], ["Cr", "4g", 0.25, 0.7504, 0.25], ["S", "4h", 0, 0.014, 0.7601], ["S", "4h", 0, 0.484, 0.7569], ["S", "8i", 0.2347, 0.2477, 0.993]], "relaxed_in": "r²SCAN", "starting_structure": "a guess, made by putting other elements into another crystal's structure, and relaxing or resizing it with learned potentials"}, "ground_state": {"method": "r²SCAN", "program": "our DFT code", "energy_above_hull_meV_per_atom": 0, "magnetic_order": "ferromagnetic"}, "run_times": {"this_property": ["Our DFT code, r²SCAN single point with Bader charges (28 atoms, 192 k-points, spin-polarised): 2.3 min on 16 vCPUs (AMD EPYC)."]}}